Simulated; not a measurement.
{"series": "Thermal ALD on η₂-CuAl(001) from Cu(hfac)2", "what_changes": "the co-reactant", "about": "These values are gathered from the members' own records, and the series may have further members that aren't given here. A pair of members is compared in the methods that have both. The methods disagree on it if two put it in opposite orders, each by more than any stated margin, and it's otherwise too close to tell if one is within that margin. Signs are counted likewise. A percentage is null where the mean size is within the margin. Agreement between methods doesn't show that they're right.", "quantities": [{"quantity": "the width of the film's window of self-limited growth up to 400 °C, in K (25 for each temperature in it)", "methods_and_checks": ["Our own mean-field simulations of thermal ALD on one face of the film, every 25 °C from 50 to 650 °C, with rate constants from plane-wave DFT: rev-vdW-DF2's structures and vibrations, and each functional's single points. Doses are 10 Pa of the precursor for 2 s and 100 Pa of each co-reactant for 10 s. optB88-vdW is close kin to rev-vdW-DF2, and RPBE has no dispersion, which can give a molecule a false barrier to landing. The model has only the film's own surface and buries free carbon only where a quantity says so, so it can miss the decomposition that ends a real window. It assumes that by-products never return, so that an uphill cycle can run, that a dose of Si or B limits itself, and that just one layer of a compound film can react in a cycle, and mixes freely. It also assumes that H and a co-reactant's own species don't crowd the precursor's, though in DFT's layers they do. Many windows rest on that, so a note gives rev-vdW-DF2's value with shared crowding where it differs. Each cycle has its own list of steps, whose choice can change a carbon-bearing precursor's growth hundreds of times, and decide whether there is any. A full layer can jam, since a step's products need their whole size in it, which can give a false lack of growth. Growth can be very sensitive to those sizes: making one residue 7% smaller cut one cycle's a hundredfold, and giving fragments that differ only in H their own sizes, in place of one, moved some onsets by over 200 K, in several functionals alike. Growth counts as the film's where it's near its composition, the precursor doesn't go on depositing with its residues, and no one foreign solid stays favoured, with over one atom a nm² of its foreign elements on the face, through all the doses (in unlimited growth, the precursor's) of the last cycle, or of most of the last ones where they swing. One usually is after some dose, so a real film may be impure. Growth doesn't count as self-limited where a longer dose of the precursor, or of a co-reactant with Al or Zn, was found to raise the deposit steeply, to several layers. All four functionals put every checked deposition from a halide, a carbonyl or RuO4 too far uphill, by about half of its enthalpy's mean size, so a lack of growth, or etching, may be false even where they agree. This model missed our pass mark against published processes (70% of each outcome right, and temperatures within 50 K, better than guessing their median and 75% in order). So did an earlier version, whose cases guided its changes. It ran at its own doses, on flat faces, and is fitted to no case, but wasn't built blind to any. Growth counted, self-limited or not, at any temperature that the paper tried, unless one foreign solid stayed favoured. The figures are rev-vdW-DF2's. Its new cases are too few for a pass. Of 6 processes that grew the metal, it grew it in 3, but all of those are just old cases with one more dose. In 6 that grew an oxide or a nitride, it grew no metal, but nothing else either. For 7 precursors, its temperatures of decomposition were a mean 219 K from the published ones (42% of the absolute temperature; +162 K with its sign), or 120 K (23%; +40 K) if their carbon can become graphite, against 85 K for guessing their median. Many of the published ones are only upper bounds, and one is disputed. On the old cases, which are no test of the changes, it grew the metal in 19 of the 24 that did (RPBE in 4, and rev-vdW-DF2 in 2 if every adsorbate crowds every other), and wrongly in 3 of the 11 that didn't. It was off by 78 K (16%; +58 K) in 18 lowest reported temperatures of growth, against 47 K for guessing, and by 267 K (50%; +255 K) in 8 of decomposition, or 126 K (24%; +37 K) with graphite, against 86 K. Temperatures outside 50 to 650 °C count as those ends, and without graphite 9 of the 15 precursors didn't decompose below 650 °C. Most of the processes that grew the metal burn the ligands of Ru, Rh or Ir, and none confirms the model's growth from a chloride, or of a silicide or an aluminide. The model also missed our pass mark on published processes for Co, Cu, Ni, Pt, W and four nitrides, with no silicide or aluminide among them. They were listed beforehand, but the model was then changed after runs on closely related cycles, and a few weren't calculated. In rev-vdW-DF2 it grew the metal in 13 of 15 that did (7 if every adsorbate crowds every other, and 4 in RPBE), though two of those were only a Cu precursor's own decomposition. The count stayed at 13 until more of nitrogen's steps were added, which made it 14, but that came after these results had been seen, so the gain is no test. It grew the metal in just 2 of 12 more that had been set aside as poorer tests. It grew a conducting nitride in 2 of 10 that did, and only from 450 °C. Of 28 that gave an oxide, another nitride or nothing, it wrongly grew the conductor in 11 (4 with that crowding), and nothing in 14. With O₂ or O₃ as the only co-reactant, all 12 processes of Co, Cu, Ni and W really gave oxides, but it gave the metal in 7. It was off by a mean 122 K (23% of the absolute temperature; +89 K with its sign) in 11 lowest reported temperatures of growth, most of all on the nitrides, against 79 K for guessing their median. In 11 temperatures of decomposition, many only bounds and none on Cu or Ni, it was off by 264 K (51%; +264 K), or 135 K (26%; +84 K) with graphite, against 66 K. Those figures count as 650 °C the 2 that didn't grow below that, and the 7 that didn't decompose (1 with graphite)."], "members": [{"member": "Al(C2H5)3", "note": "As the precursor lands, a ligand already lets go of much of its hold on the metal, so its binding includes that, and its first barriers aren't those of the whole molecule. Whether a search finds such a form is partly chance, and can make similar precursors' binding differ by over 2 eV. The precursor's carbon has no sink in the model's main runs, so any that stays shuts the face, and limits the growth by assumption. A lack of deposition by the precursor alone, or a window's upper end, is therefore no sign that it's stable. In the other limit, if its carbon can also become graphite with no barrier, which may be too easy, the precursor alone still stops up to 650 °C in rev-vdW-DF2. Other residues, or fragments that don't reach bare C, can still shut the face, so that is no sign of stability either. Near or below the simulated amounts of F*, DFT's layers rebuild the face or react, so their saturation is unsure, and a real face may go on reacting.", "rev-vdW-DF2": 0.0, "r²SCAN+rVV10": 0.0, "optB88-vdW": 0.0, "RPBE": 0.0}, {"member": "Al(CH3)2Cl and then H2", "note": "As the precursor lands, a ligand already lets go of much of its hold on the metal, so its binding includes that, and its first barriers aren't those of the whole molecule. Whether a search finds such a form is partly chance, and can make similar precursors' binding differ by over 2 eV. The precursor's carbon has no sink in the model's main runs, so any that stays shuts the face, and limits the growth by assumption. A lack of deposition by the precursor alone, or a window's upper end, is therefore no sign that it's stable. In the other limit, if its carbon can also become graphite with no barrier, which may be too easy, the precursor alone still stops up to 650 °C in rev-vdW-DF2. Other residues, or fragments that don't reach bare C, can still shut the face, so that is no sign of stability either. Near or below the simulated amounts of F* and O*, DFT's layers rebuild the face or react, so their saturation is unsure, and a real face may go on reacting.", "rev-vdW-DF2": 0.0, "r²SCAN+rVV10": 0.0, "optB88-vdW": 0.0, "RPBE": 0.0}, {"member": "Al(CH3)3", "note": "As the precursor lands, a ligand already lets go of much of its hold on the metal, so its binding includes that, and its first barriers aren't those of the whole molecule. Whether a search finds such a form is partly chance, and can make similar precursors' binding differ by over 2 eV. The precursor's carbon has no sink in the model's main runs, so any that stays shuts the face, and limits the growth by assumption. A lack of deposition by the precursor alone, or a window's upper end, is therefore no sign that it's stable. In the other limit, if its carbon can also become graphite with no barrier, which may be too easy, the precursor alone still stops up to 650 °C in rev-vdW-DF2. Other residues, or fragments that don't reach bare C, can still shut the face, so that is no sign of stability either. Near or below the simulated amounts of F*, DFT's layers rebuild the face or react, so their saturation is unsure, and a real face may go on reacting.", "rev-vdW-DF2": 0.0, "r²SCAN+rVV10": 0.0, "optB88-vdW": 0.0, "RPBE": 0.0}, {"member": "Al(CH3)3 and then H2", "note": "As the precursor lands, a ligand already lets go of much of its hold on the metal, so its binding includes that, and its first barriers aren't those of the whole molecule. Whether a search finds such a form is partly chance, and can make similar precursors' binding differ by over 2 eV. The precursor's carbon has no sink in the model's main runs, so any that stays shuts the face, and limits the growth by assumption. A lack of deposition by the precursor alone, or a window's upper end, is therefore no sign that it's stable. In the other limit, if its carbon can also become graphite with no barrier, which may be too easy, the precursor alone still stops up to 650 °C in rev-vdW-DF2. Other residues, or fragments that don't reach bare C, can still shut the face, so that is no sign of stability either. Near or below the simulated amounts of F* and O*, DFT's layers rebuild the face or react, so their saturation is unsure, and a real face may go on reacting.", "rev-vdW-DF2": 0.0, "r²SCAN+rVV10": 0.0, "optB88-vdW": 0.0, "RPBE": 0.0}, {"member": "Al(CH3CH(CH2)CH3)3", "note": "As the precursor lands, a ligand already lets go of much of its hold on the metal, so its binding includes that, and its first barriers aren't those of the whole molecule. Whether a search finds such a form is partly chance, and can make similar precursors' binding differ by over 2 eV. The precursor's carbon has no sink in the model's main runs, so any that stays shuts the face, and limits the growth by assumption. A lack of deposition by the precursor alone, or a window's upper end, is therefore no sign that it's stable. In the other limit, if its carbon can also become graphite with no barrier, which may be too easy, the precursor alone still stops up to 650 °C in rev-vdW-DF2. Other residues, or fragments that don't reach bare C, can still shut the face, so that is no sign of stability either. Near or below the simulated amounts of F*, DFT's layers rebuild the face or react, so their saturation is unsure, and a real face may go on reacting.", "rev-vdW-DF2": 0.0, "r²SCAN+rVV10": 0.0, "optB88-vdW": 0.0, "RPBE": 0.0}, {"member": "Al(N(CH3)2)3 and then H2", "note": "As the precursor lands, a ligand already lets go of much of its hold on the metal, so its binding includes that, and its first barriers aren't those of the whole molecule. Whether a search finds such a form is partly chance, and can make similar precursors' binding differ by over 2 eV. The precursor's carbon has no sink in the model's main runs, so any that stays shuts the face, and limits the growth by assumption. A lack of deposition by the precursor alone, or a window's upper end, is therefore no sign that it's stable. In the other limit, if its carbon can also become graphite with no barrier, which may be too easy, the precursor alone still stops up to 650 °C in rev-vdW-DF2. Other residues, or fragments that don't reach bare C, can still shut the face, so that is no sign of stability either. Near or below the simulated amounts of F* and O*, DFT's layers rebuild the face or react, so their saturation is unsure, and a real face may go on reacting.", "rev-vdW-DF2": 0.0, "r²SCAN+rVV10": 0.0, "optB88-vdW": 0.0, "RPBE": 0.0}, {"member": "AlCl3 and then H2", "note": "As the precursor lands, a ligand already lets go of much of its hold on the metal, so its binding includes that, and its first barriers aren't those of the whole molecule. Whether a search finds such a form is partly chance, and can make similar precursors' binding differ by over 2 eV. The precursor's carbon has no sink in the model's main runs, so any that stays shuts the face, and limits the growth by assumption. A lack of deposition by the precursor alone, or a window's upper end, is therefore no sign that it's stable. In the other limit, if its carbon can also become graphite with no barrier, which may be too easy, the precursor alone still stops up to 650 °C in rev-vdW-DF2. Other residues, or fragments that don't reach bare C, can still shut the face, so that is no sign of stability either. Near or below the simulated amounts of F* and O*, DFT's layers rebuild the face or react, so their saturation is unsure, and a real face may go on reacting.", "rev-vdW-DF2": 0.0, "r²SCAN+rVV10": 0.0, "optB88-vdW": 0.0, "RPBE": 0.0}, {"member": "AlH(CH3)2", "note": "As the precursor lands, a ligand already lets go of much of its hold on the metal, so its binding includes that, and its first barriers aren't those of the whole molecule. Whether a search finds such a form is partly chance, and can make similar precursors' binding differ by over 2 eV. The precursor's carbon has no sink in the model's main runs, so any that stays shuts the face, and limits the growth by assumption. A lack of deposition by the precursor alone, or a window's upper end, is therefore no sign that it's stable. In the other limit, if its carbon can also become graphite with no barrier, which may be too easy, the precursor alone still stops up to 650 °C in rev-vdW-DF2. Other residues, or fragments that don't reach bare C, can still shut the face, so that is no sign of stability either. No calculated solid limits how fast AlH3 can leave, so that volatility is assumed. Near or below the simulated amounts of F* and O*, DFT's layers rebuild the face or react, so their saturation is unsure, and a real face may go on reacting.", "rev-vdW-DF2": 0.0, "r²SCAN+rVV10": 0.0, "optB88-vdW": 0.0, "RPBE": 0.0}, {"member": "AlH3(N(CH3)3)", "note": "As the precursor lands, a ligand already lets go of much of its hold on the metal, so its binding includes that, and its first barriers aren't those of the whole molecule. Whether a search finds such a form is partly chance, and can make similar precursors' binding differ by over 2 eV. The precursor's carbon has no sink in the model's main runs, so any that stays shuts the face, and limits the growth by assumption. A lack of deposition by the precursor alone, or a window's upper end, is therefore no sign that it's stable. In the other limit, if its carbon can also become graphite with no barrier, which may be too easy, the precursor alone still stops up to 650 °C in rev-vdW-DF2. Other residues, or fragments that don't reach bare C, can still shut the face, so that is no sign of stability either. No calculated solid limits how fast AlH3 can leave, so that volatility is assumed. Near or below the simulated amounts of F* and O*, DFT's layers rebuild the face or react, so their saturation is unsure, and a real face may go on reacting.", "rev-vdW-DF2": 0.0, "r²SCAN+rVV10": 0.0, "optB88-vdW": 0.0, "RPBE": 0.0}, {"member": "AlI3 and then H2", "note": "As the precursor lands, a ligand already lets go of much of its hold on the metal, so its binding includes that, and its first barriers aren't those of the whole molecule. Whether a search finds such a form is partly chance, and can make similar precursors' binding differ by over 2 eV. The precursor's carbon has no sink in the model's main runs, so any that stays shuts the face, and limits the growth by assumption. A lack of deposition by the precursor alone, or a window's upper end, is therefore no sign that it's stable. In the other limit, if its carbon can also become graphite with no barrier, which may be too easy, the precursor alone still stops up to 650 °C in rev-vdW-DF2. Other residues, or fragments that don't reach bare C, can still shut the face, so that is no sign of stability either. Up to 400 °C the film is etched as CuI in only some functionals (325 to 400 °C in RPBE), so that may be their error. At 325 °C that gas's vapour pressure is about 1e-6 Pa in rev-vdW-DF2, 1e-10 Pa in r²SCAN+rVV10, 1e-7 Pa in optB88-vdW and 1e1 Pa in RPBE. Near or below the simulated amounts of F* and O*, DFT's layers rebuild the face or react, so their saturation is unsure, and a real face may go on reacting.", "rev-vdW-DF2": 0.0, "r²SCAN+rVV10": 0.0, "optB88-vdW": 0.0, "RPBE": 0.0}], "agreement": {"margin": 25.0, "all methods but RPBE": {"on_each_member's_sign": {"agree": 0, "disagree": 0, "too_close_to_tell": 10}, "on_each_pair's_order": {"agree": 0, "disagree": 0, "too_close_to_tell": 45}}, "all methods": {"on_each_member's_sign": {"agree": 0, "disagree": 0, "too_close_to_tell": 10}, "on_each_pair's_order": {"agree": 0, "disagree": 0, "too_close_to_tell": 45}}, "r²SCAN+rVV10 against rev-vdW-DF2": {"on_each_member's_sign": {"agree": 0, "disagree": 0, "too_close_to_tell": 10}, "on_each_pair's_order": {"agree": 0, "disagree": 0, "too_close_to_tell": 45}, "mean_difference": 0.0, "mean_absolute_difference_as_percent_of_the_mean_size": null, "mean_absolute_difference_in_changes_between_members_as_percent_of_their_mean_size": null}, "optB88-vdW against rev-vdW-DF2": {"on_each_member's_sign": {"agree": 0, "disagree": 0, "too_close_to_tell": 10}, "on_each_pair's_order": {"agree": 0, "disagree": 0, "too_close_to_tell": 45}, "mean_difference": 0.0, "mean_absolute_difference_as_percent_of_the_mean_size": null, "mean_absolute_difference_in_changes_between_members_as_percent_of_their_mean_size": null}, "RPBE against rev-vdW-DF2": {"on_each_member's_sign": {"agree": 0, "disagree": 0, "too_close_to_tell": 10}, "on_each_pair's_order": {"agree": 0, "disagree": 0, "too_close_to_tell": 45}, "mean_difference": 0.0, "mean_absolute_difference_as_percent_of_the_mean_size": null, "mean_absolute_difference_in_changes_between_members_as_percent_of_their_mean_size": null}}}]}